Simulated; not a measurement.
{"film": "amorphous In–Ga oxide (In:Ga = 1:1)", "defect": "an added O₂ molecule", "series": "O₂ molecules in amorphous In–Ga oxide (In:Ga = 1:1), from site to site", "method": "Plane-wave PAW DFT in our DFT code, at the one k-point (¼, ¼, ¼) and at the film's own fixed lattice. r²SCAN found the structures, with the middle of a smooth cutoff at 330 eV in the searches and then at 540 eV. HSE06, DD-PBE0 and HISS are single points at those structures, at 510 eV. DD-PBE0 has 1/ε∞ = 0.275 of exact exchange, by the film's calculated ε∞, and HISS is a double range-separated hybrid. An even number of electrons was relaxed without spin, and then tested for a lower magnetic state in r²SCAN, but not in the hybrids. \"HSE06, relaxed\" is no single point, but has each structure converged again in HSE06. At each charge DFT relaxed starting structures about the site. Where a first round of those gave a form of the wanted sort, with an even number of electrons, a learned potential proposed more. The lowest form of that sort was taken, which needn't be the lowest in the cell. Where hops were searched, it then settled, step by step, into any lower minimum that it reaches with its charge kept, either over less than 0.2 eV or, if that minimum is no hop away, by a way no higher than its lowest hop. The film wasn't annealed about it. The two added O stay bonded: as a molecule at 0, a superoxide at −1 and a peroxide at −2. Unlike other even forms, the molecule was relaxed with spin, as a triplet, and has to keep at least 1.4 of its spin of 2 on its own atoms. Two separate added O may lie lower, and so may the charge −4, as two oxide ions. The first starts lay within about 3.5 Å of the chosen O, and were followed wherever they relaxed to. No dispersion correction was added, which would lower a molecule's energy in the film. Its turning and rattling are treated as harmonic vibrations, which is crude in a wide void. A hop moves the defect by over 1.5 Å, or changes which anions are bonded to each other. It keeps its charge all the way, and in r²SCAN has a barrier back of at least 0.15 eV. Ways on which the charge leaves for a band weren't aimed at, and don't count. A hop may only cross the void that it's in, and leaving that can take several times as much, so the lowest doesn't show how mobile it is. It starts beside its cell's widest void, so the barriers to leaving that are probably higher than those between narrower places. Only the triplet's moves to other voids were aimed at, and at most sites only to those in which the molecule has at least 1.6 of its spin. That shuts out narrow voids, and any where it shares its spin with the film's O. A way counts if it keeps 1.4 at every minimum, though it may have less at a saddle. Splitting, or bonding to the film's O as a singlet, may be easier. A hop's barrier is r²SCAN's highest saddle over the start, with no zero-point energy or correction for images. Where it has several, those within 0.1 eV of that one were tested too, and some lower ones, as where its prefactor is large. Its rate adds the waiting time over any of them that lengthens the wait by a quarter or more in some method. An untested one may still be the slowest. A rate is along that one way, and counts no time in any minimum but the start. A hop's end may fall further. A single hop may be undone, so these aren't the activation energies of diffusion. Climbing-image nudged elastic bands (NEBs) ran towards the likeliest neighbouring minima. A saddle was sought at each hump, and any that converged was relaxed down both sides, until saddles, or NEBs with no hump, joined the two ends, or a few rounds had run. The lowest hops found are given, with each sort of end in turn. Rates are from harmonic transition-state theory with quantum modes and no thermal expansion, times Skodje and Truhlar's tunnelling factor for a parabolic barrier. A prefactor is one saddle's rate divided by exp(−barrier/kT), so it includes the zero-point energy, which the barrier leaves out. Every method's rate has r²SCAN's prefactor, in which any other mode within 15 cm⁻¹ of zero counts as 15. The modes are the whole cell's, at the lower cutoff. Structures and charges are r²SCAN's. A way that was still unjoined after a few rounds of NEBs was dropped, unless those put it under every joined hop, in which case more were run. In, Ga and Zn count as bonded to O, F or N within 2.65, 2.35 and 2.5 Å, and to Cl within 0.35 more. Two anions are bonded within 2.1 Å, or 2.3 with Cl. A metal's count of O leaves out an added O₂. Its bond to O is broken or made if it passes that length by 0.15 Å on both sides.", "film's_making": "The film is modelled by 8 cubic, periodic and stoichiometric cells of 180 atoms, with no surface and no hydrogen of their own. A learned potential cooled each from a melt, at 10 K/ps from 1,900 to 700 K, at no pressure. r²SCAN relaxed the cells to zero pressure, though a cube keeps a shear stress of about 1 GPa, and aged them: it put a vacancy (neutral, and +2) or a proton at each O, or a hydride beside each metal atom, relaxed, undid that and relaxed again, and kept any form that was over 0.04 eV lower with no O–O or metal–metal bond. A wider search can still find lower ones. A sputtered or ALD film isn't made so, and its structure may differ.", "known_errors": "At 14 sites of seven such defects in two compositions, r²SCAN's search was repeated with about twice the starts and paths. Two, of F and Cl in an O's place, found lower starts and hadn't ended. Of the others' 14 lowest barriers, eight stayed within 0.05 eV, and six fell, by 3 to 23%, so a lower hop is often missed. Converged again in cells four times as large, in r²SCAN at the lower cutoff, 13 barriers moved by 0.06 eV (root mean square; 4% of their mean), and one of them by about 20%. Another, which moves 26 atoms, didn't converge there. At the same structures, 94 r²SCAN barriers, none of them O₂'s, differed in VASP by 0.05 eV (root mean square; 4% of their mean), and the oxide ion's by 9%. Against the RPA at the same structures, 131 barriers of F, Cl, N₂ and the oxide ion differed by 8% in r²SCAN, 4% in HSE06, 5% in DD-PBE0 and 14% in HISS (root mean squares, over their mean of 1.3 eV). These defects' prefactors weren't tested, and nor was the harmonic approximation.", "lab_check": "We know of no measured barrier or rate that is surely this defect's, so these values are unchecked.", "cell": {"atoms": "In36 Ga36 O108", "side_Å": 13.21, "film's_density_g/cm³": 6.02}, "site": "cell 2, site 78, an O that was chosen beside its cell's widest void", "charges": [{"charge": "0", "start": {"it_is": "a triplet O₂ molecule", "bonds": ["O–O at 1.208 Å"], "its_anions": [{"atom": "O", "its_metals_(and_how_many_O_each_has)": "none", "Bader_charge_e": -0.07, "spin": 0.9}, {"atom": "O", "its_metals_(and_how_many_O_each_has)": "none", "Bader_charge_e": -0.08, "spin": 0.88}]}, "other_charges'_lowest_forms,_with_electrons_at_the_conduction_edge": {"−1": {"away_Å": 0.4, "over_this_start,_with_that_move_but_no_barrier_eV": {"r²SCAN": -0.31, "HSE06": -0.54, "DD-PBE0": -0.95, "HISS": -1.06, "HSE06, relaxed": -0.58}}, "−2": {"away_Å": 6.9, "over_this_start,_with_that_move_but_no_barrier_eV": {"r²SCAN": -0.59, "HSE06": -1.05, "DD-PBE0": -1.85, "HISS": -1.93}}}, "search": "12 relaxations at neighbouring places, 9 NEBs and 4 saddles, some of which may be the same", "hops": "None with a converged saddle, and its charge and spin kept all the way, was found within about 3.5 eV, which doesn't show that there is none.", "notes": ["In r²SCAN, HSE06, DD-PBE0, HISS and relaxed HSE06, another charge's lowest form lies under this one, so it may sooner change its charge in a film that has free electrons. Doing so in place may take more."]}], "note_on_the_runs": "A run of rough relaxations has up to four, with the time of all and the steps of the longest.", "run_times": ["rough r²SCAN relaxations of a search, in our DFT code, 3 runs (182 atoms): 1,865 to 2,598 s each on 8 vCPUs (Intel Xeon).", "rough r²SCAN bands, with their saddles and descents, in our DFT code, 9 runs (182 atoms): 440 to 12,898 s each on 8 vCPUs (AMD EPYC, Intel Xeon)."]}